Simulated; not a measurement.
{"property": "nucleation of a metal on a surface: a small cluster, flat against heaped", "metal": "Ni", "atoms": 3, "substrate": "hydroxylated α-Al₂O₃(0001), with 15.3 bridging OH per nm²", "series": ["Ni clusters on hydroxylated α-Al₂O₃(0001), with 15.3 bridging OH per nm², by the number of atoms", "Clusters of 3 atoms on hydroxylated α-Al₂O₃(0001), with 15.3 bridging OH per nm², by the metal", "Clusters of 3 Ni atoms, by the substrate"], "slab": "The slab was cut from the bulk crystal, with 4 Al–O₃–Al layers, of which the lowest is held. Each outer Al was replaced by three H. Its back is bare and relaxed. Its cell has 154 atoms.", "method": "Plane-wave PAW DFT, with a dipole correction, a 2×2 k-mesh and 0.03 eV of Gaussian smearing, from which the energies are extrapolated to none. r²SCAN+rVV10 (cutoff 570 eV) chose the structures. PBEsol (510 eV) and rev-vdW-DF2 (510 eV) relaxed those again wherever they give a value, with no wider search. All are on r²SCAN+rVV10's lattice. In the DFT code each final energy had a search for lower electronic states with collinear spins, which doesn't try every magnetic order. There is no spin–orbit, zero-point or thermal term, and no vibrations were calculated. The free atom is in each method's lowest state, which needn't be the real atom's.", "search": "The learned potentials PET-MAD-S v1.6.0 and PET-OMat-S v1.0.0 (with D3) and a third one relaxed 474 random, grown and altered starts, some of them as deep as the lone adatom, and any that split or came within 4.3 Å of its periodic image was dropped. r²SCAN+rVV10 at 450 eV on a 1×1 k-mesh shifted off Γ began to relax 24 of their low structures, and went on with 8, of which 4 had the full settings. A potential also chose some of the relaxations' steps, but every structure here ends on DFT's own forces (at most 0.06 eV/Å, or 0.08 in the other relaxed methods). PBEsol's values for the lone adatom are from another structure, which another search had chosen, and which is 0.14 eV lower in that method. rev-vdW-DF2's values for the lone adatom are from another structure, which another search had chosen, and which is 0.21 eV lower in that method. The lone adatom was relaxed from a structure that another search had found.", "definitions": "A cluster is heaped if an atom sits on top of others, or stands over 1.2 Å above one and clearly further from the slab, so an upright one counts. Any other is called flat, and can be tilted, puckered or even three-dimensional. Either may be a saddle. One under which a bond of the slab has parted counts apart, as reacted. Reactions, alloying and defects weren't searched for. But for their difference, the energies are of the lower of flat and heaped, and a positive binding is a gain.", "known_errors": "This method missed our own marks against measurements. In r²SCAN+rVV10, dimers' binding on metals had a median error of 47% (0.09 eV; always guessing the measured median gives 34%), too strong in 6 of 14, with the right sign in 10 of 11 changes over 0.1 eV. Lone atoms' binding, nearly all on metals, had a median error of 26% (0.53 eV; always guessing the measured median gives 15%), too strong in 21 of 26, with the right sign in 48 of 62 changes over 0.1 eV. Whether the flat cluster of six is the lower gave the observed wetting in 50 of 59 pairs, and wrongly said 'wets' in 9 and 'does not wet' in 0, while guessing that metals alone are wetted gets 50. No nitride, silica or passivated face was among these. A search of twice the effort from another seed, on 25 random pairs of this sort, ended over 0.1 eV lower for 8 of 129 structures and as much higher for 1 (by at most 1.2 eV, or 11% of that one's binding against free atoms). It found 6 forms that the first hadn't, and missed 3. With a denser mesh (and a metal one layer thicker) or a wider sheet, the binding per atom of 12 clusters of four against free atoms moved by at most 0.09 eV (2%). Heaped less flat moved by at most 0.11 eV (10% of its mean size), but for one case whose new search missed the lowest heap, by 2.0 eV.", "doubts": ["Some of these results are doubtful; see the notes after them."], "note": "Its flat form's atoms differ in height by 1.0 Å, so that form isn't a level layer.", "energies_eV": {"heaped less flat, for the whole cluster (positive if flat is lower)": {"r²SCAN+rVV10": -0.14, "PBEsol": -0.78, "rev-vdW-DF2": -0.58}, "binding per atom, against lone adatoms": {"r²SCAN+rVV10": 0.9, "PBEsol": 1.25, "rev-vdW-DF2": 1.08}, "binding of the last atom, against a lone adatom": {"r²SCAN+rVV10": 1.21, "PBEsol": 1.91, "rev-vdW-DF2": 1.68}, "energy per atom over the bulk metal": {"r²SCAN+rVV10": 2.64, "PBEsol": 2.72, "rev-vdW-DF2": 2.48}, "binding per atom, against free atoms": {"r²SCAN+rVV10": 2.21, "PBEsol": 2.74, "rev-vdW-DF2": 2.4}}, "agreement_on_the_sign": {"heaped less flat, for the whole cluster (positive if flat is lower)": "all 3 methods agree", "binding per atom, against lone adatoms": "all 3 methods agree"}, "structures_in_r²SCAN+rVV10": {"surface_cell_ang": [[12.58, 0.0], [-6.29, 10.89]], "flat": {"shape": "planar", "raised_atoms": 0, "distances_between_neighbours_ang": [2.22, 2.25], "each_atom's_nearest_in_the_slab_ang": ["H 2.30, H 2.54", "O 1.98", "O 1.97"], "heights_over_the_clean_slab's_highest_atom_but_H_ang": [2.97, 1.95, 1.94], "largest_move_of_a_slab_atom_but_H_ang": 0.08, "bader_charge_e": 0.01, "atoms'_Hirshfeld_moments_muB": [1.4, 1.4, 1.2], "moment_of_the_cell_muB": 4.0, "highest_filled_and_lowest_empty_level_on_the_mesh_from_the_vacuum_eV": [-3.86, -3.0], "binding_within_the_cluster_lifted_off_and_frozen_eV": 4.1, "binding_of_that_frozen_cluster_to_the_slab_eV": 2.4, "distance_to_its_periodic_image_ang": 8.8, "atoms_from_its_middle_ang": ["Ni -0.01 -0.01 0.68", "Ni -1.91 0.53 -0.34", "Ni 1.92 -0.53 -0.35"], "nearest_slab_atoms_ang": ["O 2.42 -0.63 -2.25", "O -2.04 0.92 -2.28", "H 0.81 1.16 -1.42", "H -0.06 -0.89 -1.44", "H -1.30 1.55 -2.38", "H 3.17 0.00 -2.32", "H -2.47 -1.97 -1.44", "H -3.42 2.71 -1.43", "H -4.57 0.77 -1.42", "O -0.16 -1.10 -2.39", "O 0.72 1.37 -2.37", "Al -1.70 -0.65 -3.23", "O -2.83 -1.73 -2.30", "H 1.96 -3.52 -1.43", "H 3.55 2.18 -1.42", "Al 0.97 -0.11 -3.54", "O -4.66 0.48 -2.33"]}, "heaped": {"shape": "planar", "raised_atoms": 1, "distances_between_neighbours_ang": [2.18, 2.23, 2.26], "each_atom's_nearest_in_the_slab_ang": ["O 2.10, H 2.11, O 2.17, H 2.26, H 2.28", "O 2.02, H 2.18", "H 3.49"], "heights_over_the_clean_slab's_highest_atom_but_H_ang": [1.57, 1.97, 3.62], "largest_move_of_a_slab_atom_but_H_ang": 0.1, "bader_charge_e": 0.02, "atoms'_Hirshfeld_moments_muB": [0.8, 0.5, 0.8], "moment_of_the_cell_muB": 2.0, "highest_filled_and_lowest_empty_level_on_the_mesh_from_the_vacuum_eV": [-3.14, -2.08], "binding_within_the_cluster_lifted_off_and_frozen_eV": 4.52, "binding_of_that_frozen_cluster_to_the_slab_eV": 2.12, "distance_to_its_periodic_image_ang": 10.6, "atoms_from_its_middle_ang": ["Ni 0.80 0.57 -0.82", "Ni -0.97 -0.77 -0.41", "Ni 0.17 0.20 1.23"], "nearest_slab_atoms_ang": ["O -1.17 -1.02 -2.41", "O 1.77 -0.51 -2.34", "H -0.22 2.26 -1.56", "O -0.13 1.75 -2.38", "H -0.43 -0.39 -2.49", "H 2.26 -0.95 -1.63", "H -2.44 0.76 -1.54", "O 2.42 2.11 -2.38", "H 0.82 -2.62 -1.53", "H -3.56 -1.13 -1.54", "Al 2.86 0.61 -3.30", "O -2.78 1.01 -2.42", "H -1.54 -3.87 -1.55"]}}, "lone_adatom": {"binding_against_the_free_atom_eV": {"r²SCAN+rVV10": 1.32, "PBEsol": 1.49, "rev-vdW-DF2": 1.31}, "in_r²SCAN+rVV10": {"each_atom's_nearest_in_the_slab_ang": ["H 2.01, O 2.07, O 2.12"], "heights_over_the_clean_slab's_highest_atom_but_H_ang": [1.65], "largest_move_of_a_slab_atom_but_H_ang": 0.16, "bader_charge_e": 0.04, "atoms'_Hirshfeld_moments_muB": [1.8], "moment_of_the_cell_muB": 2.0, "highest_filled_and_lowest_empty_level_on_the_mesh_from_the_vacuum_eV": [-3.5, -1.85]}}, "free_atom's_unpaired_electrons": {"r²SCAN+rVV10": 2.0, "PBEsol": 2.0, "rev-vdW-DF2": 2.0, "HSE06+D3(BJ)": 2.0}, "bulk_metal_cohesive_energy_eV": {"r²SCAN+rVV10": 4.85, "PBEsol": 5.46, "rev-vdW-DF2": 4.88}, "clean_slab_in_r²SCAN+rVV10": {"band_edges_from_the_vacuum_on_a_3x3_mesh_through_Gamma_eV": [-5.57, -0.57]}, "other_runs": "Those of the lone adatom, the clean slab and the other references are in this pair's record of two atoms, and each smaller cluster's in its own.", "notes_on_the_results": {"doubts": ["Under the lone adatom, a slab atom over 4.5 Å away moved by 1.6 Å, so its energy may include a change of the surface itself.", "Under the flat cluster of 2, a slab atom over 4.5 Å away moved by 1.1 Å, so its energy may include a change of the surface itself.", "The lone adatom is only metastable. A separate search found one that stretches or opens a bond of the surface, and is more strongly bound by 1.22 eV in r²SCAN+rVV10 (48% of its binding), 0.75 eV in PBEsol (34% of its binding) and 0.66 eV in rev-vdW-DF2 (34% of its binding).", "The program questioned the state or energy of the free atom in rev-vdW-DF2 (unconfirmed_state)."]}, "run_times": ["relaxations with a learned potential, and not DFT, 3 runs (157 atoms): 1 to 16 s each on one shared H100.", "search for a cluster's structures on the learned potential PET-MAD-S v1.6.0 (157 atoms): 843 s on 8 vCPUs (Intel Xeon).", "search for a cluster's structures on the learned potential PET-OMat-S v1.0.0 (157 atoms): 1,309 s on 8 vCPUs (Intel Xeon).", "r²SCAN+rVV10 points of a first look at a cluster, in the DFT code, 6 runs (157 atoms): 134 to 366 s each on 8 vCPUs (AMD EPYC, AMD EPYC 9755, Intel Xeon).", "r²SCAN+rVV10 points of a first look at a cluster (first steps chosen on PET-MAD-S v1.6.0, corrected to them), in the DFT code, 3 runs (157 atoms): 111 to 605 s each on 8 vCPUs (AMD EPYC, Intel Xeon).", "r²SCAN+rVV10 points of a first look at a cluster (first steps chosen on PET-OMat-S v1.0.0, corrected to them), in the DFT code, 7 runs (157 atoms): 128 to 451 s each on 8 vCPUs (AMD EPYC).", "r²SCAN+rVV10 points that relax a cluster, in the DFT code, 4 runs (157 atoms): 114 to 616 s each on 8 vCPUs (AMD EPYC, Intel Xeon).", "r²SCAN+rVV10 points that relax a cluster (first steps chosen on PET-MAD-S v1.6.0, corrected to them), in the DFT code, 2 runs (157 atoms): 146 to 219 s each on 8 vCPUs (Intel Xeon).", "r²SCAN+rVV10 points that relax a cluster (first steps chosen on PET-OMat-S v1.0.0, corrected to them), in the DFT code, 2 runs (157 atoms): 456 to 542 s each on 8 vCPUs (AMD EPYC).", "r²SCAN+rVV10 points that relax a cluster, with the search for lower states, in the DFT code, 3 runs (157 atoms): 1,005 to 3,889 s each on 16 vCPUs (AMD EPYC, Intel Xeon).", "r²SCAN+rVV10 points that relax a cluster, with the search for lower states (first steps chosen on PET-OMat-S v1.0.0, corrected to them), in the DFT code (157 atoms): 3,399 s on 16 vCPUs (Intel Xeon).", "search for a cluster's structures at the lone adatom's depth, on the learned potential PET-MAD-S v1.6.0 (157 atoms): 256 s on 16 vCPUs (AMD EPYC).", "search for a cluster's structures at the lone adatom's depth, on the learned potential PET-OMat-S v1.0.0 (157 atoms): 339 s on 16 vCPUs (AMD EPYC).", "r²SCAN+rVV10 points of a first look at a cluster (first steps chosen on PET-MAD-S v1.6.0, corrected to them), in the DFT code, 4 runs (157 atoms): 22 to 32 s each on one H100.", "r²SCAN+rVV10 points of a first look at a cluster (first steps chosen on PET-OMat-S v1.0.0, corrected to them), in the DFT code, 4 runs (157 atoms): 21 to 63 s each on one H100.", "PBEsol points that relax a cluster, with the search for lower states, in the DFT code, 2 runs (157 atoms): 496 to 738 s each on 16 vCPUs (AMD EPYC).", "rev-vdW-DF2 points that relax a cluster, with the search for lower states, in the DFT code, 2 runs (157 atoms): 623 to 986 s each on 16 vCPUs (AMD EPYC).", "r²SCAN+rVV10 single points of a cluster lifted off its slab, with the search for lower states, in the DFT code, 2 runs (3 atoms): 309 to 1,814 s each on 8 vCPUs (AMD EPYC 9755)."]}